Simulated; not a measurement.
{"formula": "BaRhSb", "space_group": "P2_1/c", "property": "Bader charges", "method": {"name": "r²SCAN+rVV10, with Bader's analysis of the density", "program": "our DFT code", "known_error": "In our tests on over 100 crystals, our DFT code's and VASP's mean charges of an element differed by 0.01 e in the median, and by about 0.3 e at most, in perchlorates, where our DFT code's match a calculation with all the electrons."}, "notes": ["A Bader charge is not an oxidation state: in a salt it's usually smaller, and in an alloy it also counts how the atoms share the space.", "Our own script averages the atoms' charges, and gives any maximum of the density on a bond between two like atoms of a non-metal or metalloid to those atoms.", "Electrons between the atoms, as in an electride, count as an atom's unless the density has a maximum there.", "The values leave out spin–orbit coupling."], "caution": "The crystal's structure or ground state is in some doubt; see the notes after the results.", "values": {"mean_charges_e": {"Ba": 1.25, "Rh": -0.86, "Sb": -0.39}, "mean_basin_volumes_Å3": {"Ba": 27.8, "Rh": 24.9, "Sb": 31.3}}, "structure": {"cell": {"a": 6.761, "b": 6.975, "c": 8.377, "beta": 121.75}, "sites": [["Ba", "4e", 0.2071, 0.1383, 0.4117], ["Rh", "4e", 0.386, 0.6049, 0.3269], ["Sb", "4e", 0.2778, 0.6355, 0.5785]], "relaxed_in": "r²SCAN+rVV10", "starting_structure": "a guess, made by putting other elements into another crystal's structure, and relaxing or resizing it with learned potentials"}, "ground_state": {"method": "r²SCAN+rVV10", "program": "our DFT code", "energy_above_hull_meV_per_atom": 0, "magnetic_order": "none"}, "notes_on_the_results": {"notes": ["The remaining notes are on the crystal's structure and ground state.", "Learned potentials relaxed some other structures of this formula and put them higher, and DFT didn't calculate them, so one may still be lower."]}, "run_times": {"this_property": ["Our DFT code, r²SCAN+rVV10 single point with Bader charges (12 atoms, 280 k-points): 50 s on 16 vCPUs (Intel Xeon)."]}}